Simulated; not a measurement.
{"material": "amorphous As₃₄Se₆₆", "family": "chalcogenide glasses", "design": {"Ge": 0, "As": 34, "Sb": 0, "Si": 0, "Ga": 0, "chalcogens": {"Se": 100}}, "nominal_atomic_percent": {"As": 34, "Se": 66.0}, "method": "One small cell of this glass, which a learned potential quenched from the melt. r²SCAN-D3 in the DFT code relaxed the atoms without spin, in a cell whose volume the potential had set, and HSE06 was run on the result. A gap lies between a cell's highest filled and lowest empty levels at Γ. The gap without tail states leaves about four orbitals per hundred atoms out of each band. The formation energy is from the elements' crystals, with no correction. The quench is many orders of magnitude faster than any real melt's, and the glass has no hydrogen or pores, so a deposited film may be denser or lighter. This composition may crystallise or unmix when it is really melted. In tests r²SCAN-D3 lowered the potential's resting cells by 20 to 75 meV/atom, so the potential's structures are approximate.", "check_against_measurements": "None of these values has been checked against measurements.", "atoms_in_the_cell": {"As": 28, "Se": 54}, "shows_crystalline_order": false, "formation_energy_ev_per_atom": -0.008, "r2scan_gap_ev": 0.718, "r2scan_gap_without_tail_states_ev": 1.631, "hse06_gap_ev": 1.132, "hse06_gap_without_tail_states_ev": 2.146, "relaxation": {"converged": true, "steps": 18, "energy_change_ev": -2.083, "largest_force_left_ev_per_angstrom": 0.055}, "structure_from_the_learned_potential": {"cubic_cell_side_angstrom": 13.555, "positions_angstrom": {"As": [[9.178, 11.774, 11.479], [7.421, 12.402, 2.694], [13.483, 11.452, 5.574], [11.322, 7.059, 3.412], [4.298, 10.931, 9.239], [6.529, 6.004, 2.737], [11.514, 9.637, 10.323], [9.777, 4.996, 10.84], [1.252, 2.817, 1.513], [7.287, 11.772, 8.053], [9.035, 5.159, 4.968], [6.366, 3.137, 11.613], [10.602, 4.272, 7.237], [3.229, 12.15, 5.588], [8.456, 9.028, 1.931], [6.765, 4.889, 7.787], [5.257, 4.585, 1.094], [5.153, 8.336, 0.358], [3.508, 5.018, 9.654], [9.235, 6.781, 9.095], [5.505, 0.475, 0.442], [2.004, 8.37, 9.456], [1.725, 9.02, 3.587], [12.057, 0.736, 12.903], [12.55, 2.022, 2.384], [2.503, 5.586, 2.776], [3.779, 11.36, 1.616], [13.167, 5.847, 10.274]], "Se": [[2.236, 3.333, 3.638], [0.946, 3.257, 11.639], [6.87, 6.451, 9.594], [2.92, 0.275, 7.369], [4.488, 1.681, 12.161], [2.603, 6.517, 8.0], [5.924, 6.569, 6.246], [4.132, 8.87, 10.51], [5.158, 7.964, 2.749], [7.31, 3.648, 0.21], [3.552, 0.189, 1.863], [10.03, 12.999, 9.545], [11.247, 12.714, 5.041], [1.385, 12.751, 4.145], [6.302, 11.819, 10.276], [1.426, 8.527, 1.198], [2.101, 10.272, 6.55], [0.784, 0.937, 12.017], [1.399, 6.815, 4.535], [9.223, 8.838, 10.355], [12.626, 5.481, 6.773], [11.462, 2.831, 0.41], [4.628, 6.158, 12.946], [10.504, 4.76, 3.148], [8.686, 0.27, 12.734], [11.308, 11.3, 8.553], [0.571, 0.339, 7.606], [8.082, 1.545, 10.861], [11.34, 11.072, 12.287], [1.129, 7.327, 11.439], [7.502, 8.25, 13.405], [7.549, 2.038, 4.409], [12.351, 7.223, 8.374], [1.836, 3.261, 9.475], [10.13, 10.675, 4.733], [11.5, 6.218, 11.968], [1.72, 10.747, 0.453], [5.164, 11.758, 13.211], [7.825, 11.205, 4.801], [4.772, 3.595, 8.173], [12.707, 13.352, 1.478], [5.322, 5.02, 4.593], [0.038, 2.32, 6.432], [6.199, 0.255, 7.288], [5.624, 10.146, 7.385], [13.006, 9.768, 3.891], [10.56, 8.013, 1.342], [8.841, 0.816, 2.901], [0.73, 5.158, 1.188], [11.254, 2.15, 6.253], [8.224, 1.28, 6.556], [8.979, 11.309, 1.249], [11.145, 3.482, 9.55], [9.548, 7.498, 5.012]]}}, "structure_relaxed_by_dft": {"cubic_cell_side_angstrom": 13.555, "positions_angstrom": {"As": [[9.065, 11.782, 11.438], [7.295, 12.131, 2.696], [13.26, 11.535, 5.628], [11.886, 7.295, 3.299], [4.181, 11.05, 9.036], [6.422, 5.87, 2.9], [11.38, 9.704, 10.167], [9.783, 5.48, 11.071], [1.066, 2.561, 2.072], [7.324, 11.866, 7.872], [9.369, 5.37, 4.837], [6.559, 3.116, 11.814], [10.818, 4.372, 7.282], [3.128, 12.123, 5.45], [8.578, 8.744, 1.992], [6.954, 4.908, 7.809], [5.164, 4.384, 1.292], [5.282, 8.133, 0.36], [3.643, 4.951, 9.658], [9.22, 6.893, 9.101], [5.492, 0.233, 0.408], [2.17, 8.266, 9.278], [1.612, 9.082, 3.47], [12.047, 1.08, 12.694], [12.184, 1.797, 2.415], [2.372, 5.396, 2.986], [3.686, 11.151, 1.397], [13.214, 5.864, 10.196]], "Se": [[1.861, 3.472, 4.306], [1.301, 3.7, 11.922], [6.869, 6.54, 9.563], [2.776, 0.309, 7.228], [4.774, 1.534, 12.055], [2.891, 6.415, 7.912], [6.131, 6.557, 6.243], [4.204, 9.01, 10.343], [5.128, 7.916, 2.72], [7.295, 3.544, 0.497], [3.4, 13.507, 1.689], [9.836, 13.099, 9.517], [11.329, 12.873, 4.73], [1.139, 12.692, 4.137], [6.171, 12.113, 9.989], [1.514, 8.366, 1.114], [2.137, 10.273, 6.489], [0.925, 1.571, 12.801], [1.419, 6.952, 4.56], [9.033, 9.05, 10.099], [13.002, 5.253, 6.947], [11.25, 2.909, 0.484], [4.437, 5.977, 13.225], [10.737, 4.663, 3.197], [8.623, 0.115, 12.888], [11.261, 11.475, 8.52], [0.524, 0.057, 7.7], [8.582, 1.861, 11.275], [11.28, 11.006, 12.16], [1.456, 7.122, 11.263], [7.651, 7.638, 0.077], [7.03, 1.943, 3.853], [12.553, 7.198, 8.225], [1.965, 3.229, 9.655], [10.136, 10.805, 4.783], [11.73, 6.614, 11.899], [1.554, 10.593, 0.39], [5.187, 11.554, 13.092], [7.865, 11.186, 4.884], [5.024, 3.569, 8.259], [12.382, 13.303, 1.111], [5.181, 5.011, 4.755], [13.439, 1.927, 6.257], [6.436, 0.565, 7.501], [5.445, 10.514, 7.058], [12.815, 9.716, 3.585], [10.732, 8.019, 1.271], [8.596, 0.597, 2.775], [0.557, 4.809, 1.393], [11.134, 2.115, 6.463], [7.778, 1.849, 6.096], [8.926, 11.082, 1.309], [10.625, 3.719, 9.666], [10.235, 7.588, 5.051]]}}, "run_times": ["a learned potential's quench at 0.5 K/ps in LAMMPS, 4 melts to a run, 4 runs (400 atoms): 4,982 to 5,496 s each on 4 vCPUs (AMD EPYC).", "a learned potential's quench of 6 small cells in LAMMPS (82 atoms): 190 s on 4 vCPUs (AMD EPYC).", "r²SCAN-D3 relaxation, 6 runs (78 to 82 atoms): 288 to 645 s each on 16 vCPUs (Intel Xeon).", "r²SCAN-D3 single point, 6 runs (78 to 82 atoms): 13 to 24 s each on 16 vCPUs (Intel Xeon).", "HSE06 single point, 6 runs (78 to 82 atoms): 35 to 101 s each on 16 vCPUs (Intel Xeon)."]}